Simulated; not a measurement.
{"formula": "Pt14CuGe", "space_group": "Cmmm", "property": "Bader charges", "method": {"name": "r²SCAN, with Bader's analysis of the density", "program": "our DFT code", "known_error": "In our tests on over 100 crystals, our DFT code's and VASP's mean charges of an element differed by 0.01 e in the median, and by about 0.3 e at most, in perchlorates, where our DFT code's match a calculation with all the electrons."}, "notes": ["Sites are numbered by element in the order of the structure's list, and are given only where an element's atoms differ by 0.05 e or more.", "A Bader charge is not an oxidation state: in a salt it's usually smaller, and in an alloy it also counts how the atoms share the space.", "Our own script averages the atoms' charges, and gives any maximum of the density on a bond between two like atoms of a non-metal or metalloid to those atoms.", "Electrons between the atoms, as in an electride, count as an atom's unless the density has a maximum there.", "The values leave out spin–orbit coupling."], "values": {"mean_charges_e": {"Pt": -0.09, "Cu": 0.44, "Ge": 0.77}, "charges_of_unlike_sites_e": {"Pt1": -0.01, "Pt2": -0.04, "Pt3": -0.02, "Pt4": -0.22, "Pt5": -0.02, "Pt6": -0.15}, "mean_basin_volumes_Å3": {"Pt": 15.8, "Cu": 10.1, "Ge": 11.8}}, "structure": {"cell": {"a": 5.45, "b": 9.46, "c": 9.444}, "sites": [["Pt", "2a", 0, 0, 0], ["Pt", "2b", 0.5, 0, 0], ["Pt", "4e", 0.25, 0.25, 0], ["Pt", "4f", 0.25, 0.25, 0.5], ["Pt", "8n", 0, 0.2525, 0.2508], ["Pt", "8o", 0.2478, 0, 0.2647], ["Cu", "2c", 0.5, 0, 0.5], ["Ge", "2d", 0, 0, 0.5]], "relaxed_in": "r²SCAN", "starting_structure": "a guess, made by putting other elements into a known structure and scaling its cell"}, "ground_state": {"method": "r²SCAN", "program": "our DFT code", "energy_above_hull_meV_per_atom": 45, "magnetic_order": "none"}, "notes_on_the_results": {"notes": ["The remaining notes are on the crystal's structure and ground state.", "The crystal's relaxation began in space group Amm2 with 16 atoms in the primitive cell, and ended within 0.03 Å of the higher symmetry of space group Cmmm."]}, "run_times": {"this_property": ["Our DFT code, r²SCAN single point with Bader charges (16 atoms, 864 k-points): 79 s on 16 vCPUs (Intel Xeon)."]}}